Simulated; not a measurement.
{"formula": "SrAlB3O7", "space_group": "Cmme", "property": "dielectric response", "method": {"name": "r²SCAN perturbation theory, at 0 K", "program": "dft", "known_error": "In our tests against measurements, in r²SCAN, electronic permittivities of main-group and closed-shell compounds were typically 4% too high (65 crystals), and static ones under 20 were 4% off (85, mostly measured at room temperature)."}, "notes": ["The indices and the reflectance, at normal incidence, hold well below the gap and above the vibrations, and the polarisability is by Clausius and Mossotti's relation. A single permittivity is a mean over directions, and the single index and the reflectance follow from the mean electronic permittivity. The principal indices are listed lowest first, and the birefringence is their spread.", "Tensors have x along a and y in the plane of a and b, and a Born tensor is that of the atom at its site's listed position, with a row for each direction of the field. An element's sites are numbered in the structure's order.", "The listed frequencies are harmonic, at Γ and transverse, with each degenerate set given once. Stability away from Γ wasn't calculated.", "The remaining notes are on the crystal's structure and ground state.", "The gap in r²SCAN is typically 20 to 30% too narrow, by our tests."], "values": {"static_permittivity": 8.89, "electronic_permittivity": 3.01, "ionic_permittivity": 5.88, "refractive_index": 1.74, "principal_refractive_indices": [1.73, 1.735, 1.741], "birefringence": 0.011, "reflectance_below_the_gap": 0.072, "electronic_polarisability_Å3_per_formula_unit": 10.1, "static_permittivity_tensor": [[9.95, 0, 0], [0, 8.43, 0], [0, 0, 8.3]], "electronic_permittivity_tensor": [[3.01, 0, 0], [0, 3.03, 0], [0, 0, 2.99]], "born_charges_e": [{"site": "Sr", "mean": 2.58, "tensor": [[2.78, 0, -0.12], [0, 2.63, 0], [-0.07, 0, 2.34]]}, {"site": "Al", "mean": 2.99, "tensor": [[2.59, 0, 0], [0, 2.85, 0.1], [0, 0.05, 3.53]]}, {"site": "B1", "mean": 2.45, "tensor": [[2.88, 0, 0], [0, 2.35, 0], [0, 0, 2.13]]}, {"site": "B2", "mean": 2.46, "tensor": [[2.15, 0, 0], [0, 2.78, -0.03], [0, 0, 2.46]]}, {"site": "O1", "mean": -1.91, "tensor": [[-1.38, 0, 0], [0, -2.89, 0], [0, 0, -1.46]]}, {"site": "O2", "mean": -1.82, "tensor": [[-1.43, 0, 0], [0, -1.67, 0.14], [0, 0.12, -2.36]]}, {"site": "O3", "mean": -1.85, "tensor": [[-2.08, 0.42, -0.13], [0.42, -1.78, 0.06], [-0.1, 0.11, -1.69]]}], "infrared_active_frequencies_cm-1": [105, 131, 177, 186, 191, 279, 287, 300, 313, 395, 426, 436, 445, 464, 499, 539, 594, 611, 630, 632, 712, 739, 765, 789, 847, 903, 943, 981, 997, 1118, 1147, 1227], "permittivity_that_each_adds": [0.34, 0.52, 0.46, 0.07, 0.71, 0.19, 0.03, 0.01, 0.23, 0.03, 0.75, 0.15, 0.01, 0.11, 0.12, 0.01, 0.03, 0.02, 0.4, 0.09, 0.5, 0.37, 0.01, 0.13, 0.0, 0.26, 0.0, 0.04, 0.02, 0.0, 0.02, 0.23], "other_optical_frequencies_cm-1": [135, 199, 282, 298, 317, 352, 352, 352, 356, 373, 383, 442, 460, 473, 490, 501, 574, 583, 598, 627, 660, 682, 703, 717, 739, 742, 785, 818, 890, 904, 951, 968, 991, 1002, 1115, 1182, 1188], "highest_polar_longitudinal_frequency_cm-1": 1383}, "structure": {"cell": {"a": 8.089, "b": 11.849, "c": 4.41}, "sites": [["Sr", "4e", 0.25, 0.25, 0], ["Al", "4c", 0, 0, 0], ["B", "4b", 0.25, 0, 0.5], ["B", "8m", 0, 0.1353, 0.4629], ["O", "4g", 0, 0.25, 0.3462], ["O", "8m", 0, 0.1282, 0.7779], ["O", "16o", 0.145, 0.072, 0.304]], "relaxed_in": "r²SCAN", "starting_structure": "a guess, made by putting other elements into another crystal's structure, and relaxing or resizing it with learned potentials"}, "ground_state": {"method": "r²SCAN", "program": "dft", "energy_above_hull_meV_per_atom": 0, "magnetic_order": "none"}, "notes_on_the_results": {"notes": ["Of the 5.88 that the ions add to the mean permittivity, 0.75 comes from the vibration at 426 cm⁻¹ (kinetic energy 62% Al and 36% O), 0.71 from that at 191 cm⁻¹ (65% Sr and 25% O) and 0.52 from that at 131 cm⁻¹ (79% Sr and 13% O). The lowest vibration that adds 0.1 or more is at 105 cm⁻¹ (93% Sr), and adds 0.34. The polar vibrations' mean frequency, weighted by what each adds and taken over inverse squares, is 229 cm⁻¹.", "The lowest optical vibration's kinetic energy is 93% Sr, and the highest one's 75% B and 24% O.", "The structure's symmetry forbids piezoelectricity."]}, "run_times": {"this_property": ["r²SCAN DFPT Γ-point phonons, permittivity and Born charges with their ground state (24 atoms, 54 k-points, further k-points of its own for the field's response): 35 s on 16 vCPUs (AMD EPYC)."]}}